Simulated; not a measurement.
{"material": "Cmcm Zr₃AlN(001) on I-42d CuInTe₂(103)", "family": "metals on semiconductors and insulators", "design": {"substrate": "CuInTe2", "film": "Zr3AlN", "fit": 1}, "method": "One abrupt interface between two stoichiometric slabs in vacuum, at 0 K, with the film strained to the substrate. Indices are on the axes of each space group's standard setting. Each crystal was relaxed beforehand in r²SCAN+rVV10 in VASP. The learned potential PET-MAD ranked its faces and endings, and with D3 chose the arrangement, and but for magnetic metals and some other magnets set the film's thinning and inner displacements and each slab's far face, which DFT holds as they are. r²SCAN+rVV10 in our DFT code (PAW, 480 eV, dipole correction) relaxed up to 6 Å on each side of the interface, and the same atoms of each slab alone, for up to three pairs of endings. The values are those of the pair with the highest work of separation less the cost of its two cuts, which is the potential's less what the bare slabs gain in DFT. Band edges are those of the unstrained bulk crystals in HSE06, plus any spin–orbit shift from r²SCAN in VASP, lined up by the atoms' potentials in each slab's middle, and followed to the interface along any field there.", "check_against_measurements": {"summary": "The barriers were compared with published measurements on 249 pairs, whatever face was measured and with a pair's two barriers related by its measured gap, and were 0.45 eV off for electrons and 0.53 for holes (root mean square), with the largest misses on wide gaps. Their differences between two substrates under one metal beat predicting none, though for electrons only narrowly without the gaps of over 5 eV, but those between two metals on one substrate didn't: they were 0.44 eV off against 0.38, though 70% of those measured at 0.2 eV or more had the right sign. The works were compared with those of 62 pairs, mostly from liquid drops on ceramics or glass and then raised by 28% (the median by which the solid metals' calculated surface energies exceed their liquids' measured surface tensions), and were 0.76 J/m² too high on average, most of all on nitrides, SiC and diamond, and their differences were worse than predicting none (1.04 against 0.54 J/m²). The dipole is unchecked. Where two metals' barriers were calculated to differ by 0.65 eV or more, the measured difference was typically a third of that, so a ranking of metals is the calculation's, and may not hold in real contacts. The 25 electron barriers that were calculated at 0.6 eV or less, with 1.5 eV or more for holes, were 0.5 eV too low on average. About a fifth of the library was added after this comparison: most of its magnets, ordered alloys and semimetals, every crystal of over 24 atoms, and those with Pr, Nd or a noble gas. Eleven electron barriers with those metals, seven of them Cr's, were then 0.77 eV off, or 0.43 without Cr on BN, which was 2.2 eV too low. Three more were stopped unfinished.", "properties": {"electron barrier": {"bar": "missed, with an error in a change of substrate of 0.63 eV, against a bar of 0.40 and 1.31 for predicting no change", "least_change_taken_as_resolved": "0.65 eV"}, "hole barrier": {"bar": "missed, with an error in a change of substrate of 0.80 eV, against a bar of 0.40 and 1.71 for predicting no change", "least_change_taken_as_resolved": "0.8 eV"}}, "failed": {"a barrier's change between two metals on one substrate": "an error of 0.44 eV, against a bar of 0.40 and 0.38 for predicting no change", "work of separation": "an error in a change of 1.04 J/m², against a bar of 0.45 and 0.54 for predicting no change"}}, "warnings": ["Nothing tests whether the two crystals would react, or whether this interface could be grown. Other faces, endings or oxygen contents can give very different values."], "caution": "Some of these results are doubtful; see the notes after them.", "substrate": {"formula": "CuInTe2", "space_group": "I-42d", "lattice_lengths_A": [6.209, 6.209, 12.407], "face": "(103)", "cells_in_the_ending": 1, "outer_planes_before_relaxing": "Te, In at 0.3 Å, Te at 0.7 Å, In at 1.2 Å", "hse06_gap_eV": 0.83, "r2scan_rvv10_gap_without_spin_orbit_coupling_eV": 0.46, "spin_orbit_coupling_included": true, "bare_ionisation_energy_eV": 5.26, "bare_electron_affinity_eV": 4.43}, "film": {"formula": "Zr3AlN", "space_group": "Cmcm", "lattice_lengths_A": [3.361, 11.527, 8.983], "face": "(001)", "cells_in_the_ending": 1, "outer_planes_before_relaxing": "Zr, N at 0.4 Å, Zr at 0.8 Å, ZrAl at 2.6 Å", "note": "The lattice lengths are the unstrained crystal's, and the bare levels the strained film's.", "bare_work_function_eV": 3.6}, "fit": "7 cells of Zr₃AlN(001) on 2 of CuInTe₂(103), with [1-10] along [010], in 139.0 Å² and 217 atoms; the film is strained by +3.8% and −1.3% in the plane and −0.8% along its normal", "values": {"electron_barrier_eV": 0.16, "hole_barrier_eV": 0.67, "work_of_separation_J_per_m2": 2.1, "shortest_distance_across_A": 2.83, "interface_dipole_eV": -0.99}, "standard_errors": {"electron_barrier_eV": 0.21, "hole_barrier_eV": 0.21, "interface_dipole_eV": 0.2, "shortest_distance_across_A": 0.44}, "definitions": {"electron_barrier_eV": "The substrate's conduction edge less the Fermi level.", "hole_barrier_eV": "The Fermi level less the substrate's valence edge.", "work_of_separation_J_per_m2": "The energy to part the interface into two relaxed slabs, with the film still strained.", "shortest_distance_across_A": "The shortest distance between an atom of the substrate and one of the film.", "interface_dipole_eV": "How far joining raises the film's levels against the substrate's, from where a common vacuum level puts them.", "standard_errors": "Rough allowances for tied endings, a field in a slab, charge in r²SCAN's bands or a semimetal's gap on the k-mesh. They aren't statistical, and leave out the method's own error."}, "search": ["the learned potential PET-MAD, with D3's dispersion, relaxed 128 placings of 4 pairs of endings, and has a work of separation of 2.17 J/m² for this one", "CuInTe₂ ends, before relaxing and in one cell of its face, in Te, In at 0.3 Å, Te at 0.7 Å, In at 1.2 Å", "Zr₃AlN ends, before relaxing and in one cell of its face, in Zr, N at 0.4 Å, Zr at 0.8 Å, ZrAl at 2.6 Å"], "other_endings": ["in the same DFT with CuInTe₂ ending in Cu, Te at 0.4 Å, Cu at 0.9 Å, Te at 1.4 Å, which ranks 0.00 J/m² behind: electron barrier 0.29 eV, hole barrier 0.54 eV, dipole −0.96 eV and work of separation 2.09 J/m² (its joined cell's furthest atom, of In, moved 1.64 Å; less sure, for a rearranged joined cell and a rearranged bare slab)", "in the same DFT with CuInTe₂ ending in Cu, Te at 0.4 Å, Cu at 0.9 Å, Te at 1.4 Å and Zr₃AlN ending in ZrAl, Zr at 1.9 Å, N at 2.2 Å, Zr at 2.6 Å, which ranks 0.15 J/m² behind: electron barrier 0.39 eV, hole barrier 0.44 eV, dipole −0.79 eV and work of separation 1.93 J/m² (its joined cell's furthest atom, of Cu, moved 1.55 Å; less sure, for a rearranged joined cell and a rearranged bare slab)", "another pair of endings ties with the first, in this ranking or in the potential's alone, so its values could have come first"], "bonding": "shortest distance across 2.83 Å (Zr–Te, the film's atom first); contacts within 1.17 times their covalent radii and 0.7 Å of both atoms' shortest: Zr–Te 12.2 per nm² at 2.83–3.45 Å, Zr–In 6.5 per nm² at 2.91–3.52 Å", "structure": {"cell_A": [[6.209, 0.0, 0.0], [0.0, 22.38, 0.0], [0.0, 0.0, 50.4]], "symbols": "Cu Te Cu Te In Te In Te Cu Te Cu Te In Te In Te Cu Te Cu Te In Te In Te Cu Te Cu Te In Te In Te Cu Te Cu Te In Te In Te Cu Te Cu Te In Te In Te Cu Te Cu Te In Te In Te Cu Te Cu Te In Te In Te Cu Te Cu Te In Te In Te Cu Te Cu Te In Te In Te Cu Te Cu Te In Te In Te Cu Te Cu Te In Te In Te Cu Te Cu Te In Te In Te Cu Te Cu Te In Te In Te Zr Al Zr N Zr Zr Al Zr N Zr Zr Al Zr N Zr Zr Al Zr N Zr Zr Al Zr N Zr Zr Al Zr N Zr Zr Al Zr N Zr Zr Al Zr N Zr Zr Al Zr N Zr Zr Al Zr N Zr Zr Al Zr N Zr Zr Al Zr N Zr Zr Al Zr N Zr Zr Al Zr N Zr Zr Al Zr N Zr Zr Al Zr N Zr Zr Al Zr N Zr Zr Al Zr N Zr Zr Al Zr N Zr Zr Al Zr N Zr Zr Al Zr N Zr", "substrate_atoms": 112, "positions_from_the_learned_potential_A": [[2.95, 6.14, 7.95], [1.32, 4.62, 7.04], [2.63, 2.87, 8.35], [1.33, 0.71, 7.98], [5.74, 9.89, 9.19], [4.6, 7.32, 9.31], [0.13, 5.07, 9.5], [4.65, 2.82, 9.89], [0.19, 0.84, 10.29], [1.78, 9.94, 10.84], [3.04, 7.74, 11.33], [1.55, 5.72, 11.85], [3.13, 3.42, 12.16], [1.34, 1.28, 12.59], [6.21, 10.32, 13.02], [4.66, 7.99, 13.33], [6.21, 6.01, 13.88], [4.87, 3.86, 14.31], [6.21, 1.71, 14.74], [1.55, 10.93, 15.29], [3.1, 8.6, 15.6], [1.34, 6.45, 16.03], [3.1, 4.29, 16.46], [1.55, 1.97, 16.77], [6.21, 11.18, 17.32], [4.87, 9.03, 17.75], [6.21, 6.88, 18.18], [4.66, 4.9, 18.73], [6.21, 2.57, 19.04], [4.44, 0.42, 19.47], [3.1, 9.46, 19.9], [1.55, 7.13, 20.22], [3.1, 5.16, 20.76], [1.76, 3.01, 21.19], [3.1, 0.86, 21.62], [4.66, 10.07, 22.17], [6.21, 7.74, 22.48], [4.44, 5.59, 22.91], [6.21, 3.44, 23.34], [4.66, 1.11, 23.66], [3.1, 10.33, 24.21], [1.76, 8.17, 24.64], [3.1, 6.02, 25.07], [1.63, 4.03, 25.59], [3.01, 1.62, 25.84], [4.44, 10.76, 26.33], [0.07, 8.65, 26.81], [4.7, 6.29, 27.05], [6.15, 4.22, 27.46], [5.03, 1.91, 27.66], [0.09, 22.17, 28.45], [1.82, 8.68, 29.07], [4.6, 7.45, 29.72], [0.68, 4.67, 30.0], [3.93, 4.01, 29.22], [1.65, 1.02, 30.1], [6.06, 17.33, 7.95], [4.43, 15.81, 7.04], [5.73, 14.06, 8.35], [4.43, 11.9, 7.98], [2.64, 21.08, 9.19], [1.49, 18.51, 9.31], [3.24, 16.26, 9.5], [1.55, 14.01, 9.89], [3.29, 12.04, 10.29], [4.89, 21.13, 10.84], [6.14, 18.93, 11.33], [4.65, 16.91, 11.85], [0.02, 14.61, 12.16], [4.44, 12.47, 12.59], [3.1, 21.51, 13.02], [1.55, 19.18, 13.33], [3.1, 17.2, 13.88], [1.76, 15.05, 14.31], [3.1, 12.9, 14.74], [4.66, 22.12, 15.29], [6.21, 19.79, 15.6], [4.44, 17.64, 16.03], [6.21, 15.48, 16.46], [4.66, 13.16, 16.77], [3.1, 22.37, 17.32], [1.76, 20.22, 17.75], [3.1, 18.07, 18.18], [1.55, 16.09, 18.73], [3.1, 13.76, 19.04], [1.34, 11.61, 19.47], [6.21, 20.65, 19.9], [4.66, 18.32, 20.22], [6.21, 16.35, 20.76], [4.87, 14.2, 21.19], [6.21, 12.05, 21.62], [1.55, 21.26, 22.17], [3.1, 18.93, 22.48], [1.34, 16.78, 22.91], [3.1, 14.63, 23.34], [1.55, 12.3, 23.66], [6.21, 21.52, 24.21], [4.87, 19.36, 24.64], [6.21, 17.21, 25.07], [4.61, 15.23, 25.75], [0.13, 12.94, 26.1], [1.38, 21.79, 26.3], [3.1, 19.6, 26.76], [1.32, 17.48, 27.22], [2.92, 15.42, 27.76], [1.67, 13.24, 28.66], [2.93, 10.97, 28.43], [4.37, 20.68, 29.17], [1.14, 19.56, 29.56], [3.49, 17.07, 30.04], [4.33, 14.09, 29.75], [5.04, 10.85, 30.08], [1.47, 11.49, 43.18], [4.88, 12.44, 43.36], [3.89, 10.44, 41.46], [2.85, 8.43, 41.05], [0.08, 12.83, 40.69], [2.51, 11.78, 38.86], [5.24, 10.81, 38.84], [0.09, 12.83, 37.03], [2.87, 8.43, 36.64], [3.86, 10.43, 36.23], [1.41, 11.5, 34.45], [4.91, 12.44, 34.33], [3.75, 10.41, 32.61], [2.79, 8.47, 32.32], [0.16, 12.89, 31.69], [0.59, 14.69, 43.18], [3.99, 15.63, 43.36], [3.0, 13.63, 41.46], [1.96, 11.63, 41.05], [5.4, 16.02, 40.69], [1.63, 14.98, 38.86], [4.35, 14.01, 38.84], [5.42, 16.03, 37.03], [1.98, 11.63, 36.64], [2.99, 13.63, 36.22], [0.54, 14.66, 34.45], [4.01, 15.64, 34.37], [2.9, 13.6, 32.59], [1.9, 11.62, 32.21], [5.45, 15.99, 31.88], [5.91, 17.89, 43.18], [3.11, 18.83, 43.36], [2.11, 16.83, 41.46], [1.08, 14.83, 41.05], [4.52, 19.22, 40.69], [0.74, 18.17, 38.86], [3.47, 17.21, 38.84], [4.53, 19.23, 37.03], [1.1, 14.83, 36.64], [2.11, 16.82, 36.23], [5.86, 17.86, 34.47], [3.15, 18.8, 34.33], [2.04, 16.79, 32.55], [1.08, 14.81, 32.21], [4.61, 19.18, 31.73], [5.02, 21.08, 43.18], [2.22, 22.03, 43.36], [1.23, 20.03, 41.46], [0.19, 18.02, 41.05], [3.63, 0.04, 40.69], [6.06, 21.37, 38.86], [2.58, 20.4, 38.84], [3.64, 0.04, 37.03], [0.21, 18.02, 36.64], [1.22, 20.02, 36.21], [4.94, 21.04, 34.44], [2.25, 22.03, 34.33], [1.14, 19.99, 32.61], [0.16, 17.98, 32.25], [3.71, 0.0, 31.75], [4.13, 1.9, 43.18], [1.33, 2.85, 43.36], [0.34, 0.85, 41.46], [5.51, 21.22, 41.05], [2.74, 3.24, 40.69], [5.17, 2.19, 38.86], [1.69, 1.22, 38.84], [2.75, 3.24, 37.03], [5.53, 21.22, 36.64], [0.32, 0.84, 36.21], [4.04, 1.89, 34.44], [1.3, 2.88, 34.32], [0.23, 0.81, 32.6], [5.52, 21.18, 32.27], [2.69, 3.25, 31.8], [3.25, 5.1, 43.18], [0.44, 6.04, 43.36], [5.66, 4.04, 41.46], [4.62, 2.04, 41.05], [1.86, 6.43, 40.69], [4.29, 5.38, 38.86], [0.8, 4.42, 38.84], [1.87, 6.44, 37.03], [4.65, 2.04, 36.64], [5.64, 4.03, 36.23], [3.17, 5.07, 34.47], [0.46, 5.99, 34.31], [5.47, 3.99, 32.5], [4.55, 1.99, 32.21], [1.92, 6.53, 31.75], [2.36, 8.3, 43.18], [5.77, 9.24, 43.36], [4.78, 7.24, 41.46], [3.74, 5.23, 41.05], [0.97, 9.63, 40.69], [3.4, 8.58, 38.86], [6.13, 7.61, 38.84], [0.98, 9.63, 37.03], [3.76, 5.24, 36.64], [4.76, 7.24, 36.2], [2.22, 8.27, 34.46], [5.78, 9.31, 34.35], [4.66, 7.23, 32.67], [3.62, 5.27, 32.29], [0.96, 9.69, 31.74]], "relaxed_positions_A": [[2.95, 6.14, 7.95], [1.32, 4.62, 7.04], [2.63, 2.87, 8.35], [1.33, 0.71, 7.98], [5.74, 9.89, 9.19], [4.6, 7.32, 9.31], [0.13, 5.07, 9.5], [4.65, 2.82, 9.89], [0.19, 0.84, 10.29], [1.78, 9.94, 10.84], [3.04, 7.74, 11.33], [1.55, 5.72, 11.85], [3.13, 3.42, 12.16], [1.34, 1.28, 12.59], [6.21, 10.32, 13.02], [4.66, 7.99, 13.33], [6.21, 6.01, 13.88], [4.87, 3.86, 14.31], [6.21, 1.71, 14.74], [1.55, 10.93, 15.29], [3.1, 8.6, 15.6], [1.34, 6.45, 16.03], [3.1, 4.29, 16.46], [1.55, 1.97, 16.77], [6.21, 11.18, 17.32], [4.87, 9.03, 17.75], [6.21, 6.88, 18.18], [4.66, 4.9, 18.73], [6.21, 2.57, 19.04], [4.44, 0.42, 19.47], [3.1, 9.46, 19.9], [1.55, 7.13, 20.22], [3.1, 5.16, 20.76], [1.76, 3.01, 21.19], [3.1, 0.86, 21.62], [4.66, 10.07, 22.17], [6.21, 7.74, 22.48], [4.44, 5.59, 22.91], [6.21, 3.44, 23.34], [4.66, 1.11, 23.66], [3.1, 10.33, 24.21], [1.76, 8.17, 24.64], [3.1, 6.02, 25.07], [1.62, 4.05, 25.57], [3.0, 1.63, 25.85], [4.44, 10.74, 26.34], [0.05, 8.61, 26.81], [4.61, 6.31, 27.12], [6.11, 4.28, 27.42], [5.09, 1.92, 27.59], [0.1, 22.18, 28.46], [1.83, 8.67, 29.05], [4.74, 7.49, 29.83], [0.79, 4.7, 29.93], [4.07, 3.89, 29.31], [1.65, 1.04, 30.1], [6.06, 17.33, 7.95], [4.43, 15.81, 7.04], [5.73, 14.06, 8.35], [4.43, 11.9, 7.98], [2.64, 21.08, 9.19], [1.49, 18.51, 9.31], [3.24, 16.26, 9.5], [1.55, 14.01, 9.89], [3.29, 12.04, 10.29], [4.89, 21.13, 10.84], [6.14, 18.93, 11.33], [4.65, 16.91, 11.85], [0.02, 14.61, 12.16], [4.44, 12.47, 12.59], [3.1, 21.51, 13.02], [1.55, 19.18, 13.33], [3.1, 17.2, 13.88], [1.76, 15.05, 14.31], [3.1, 12.9, 14.74], [4.66, 22.12, 15.29], [6.21, 19.79, 15.6], [4.44, 17.64, 16.03], [6.21, 15.48, 16.46], [4.66, 13.16, 16.77], [3.1, 22.37, 17.32], [1.76, 20.22, 17.75], [3.1, 18.07, 18.18], [1.55, 16.09, 18.73], [3.1, 13.76, 19.04], [1.34, 11.61, 19.47], [6.21, 20.65, 19.9], [4.66, 18.32, 20.22], [6.21, 16.35, 20.76], [4.87, 14.2, 21.19], [6.21, 12.05, 21.62], [1.55, 21.26, 22.17], [3.1, 18.93, 22.48], [1.34, 16.78, 22.91], [3.1, 14.63, 23.34], [1.55, 12.3, 23.66], [6.21, 21.52, 24.21], [4.87, 19.36, 24.64], [6.21, 17.21, 25.07], [4.6, 15.23, 25.73], [0.12, 12.94, 26.13], [1.38, 21.77, 26.3], [3.11, 19.59, 26.78], [1.3, 17.5, 27.24], [2.94, 15.46, 27.76], [1.72, 13.27, 28.69], [2.93, 10.98, 28.44], [4.39, 20.68, 29.16], [1.16, 19.57, 29.63], [3.48, 17.02, 30.05], [4.43, 14.07, 29.67], [5.02, 10.87, 30.1], [1.45, 11.49, 43.19], [4.86, 12.44, 43.37], [3.87, 10.44, 41.47], [2.83, 8.43, 41.06], [0.06, 12.83, 40.7], [2.49, 11.78, 38.87], [5.22, 10.81, 38.85], [0.07, 12.83, 37.04], [2.85, 8.43, 36.65], [3.83, 10.43, 36.23], [1.37, 11.51, 34.45], [4.9, 12.47, 34.37], [3.74, 10.43, 32.64], [2.8, 8.51, 32.29], [0.14, 12.88, 31.73], [0.56, 14.69, 43.19], [3.97, 15.63, 43.37], [2.98, 13.63, 41.47], [1.94, 11.63, 41.06], [5.38, 16.02, 40.7], [1.6, 14.97, 38.87], [4.33, 14.01, 38.85], [5.39, 16.03, 37.04], [1.96, 11.63, 36.65], [2.96, 13.62, 36.24], [0.53, 14.66, 34.46], [4.01, 15.62, 34.39], [2.89, 13.61, 32.61], [1.92, 11.62, 32.23], [5.45, 15.99, 31.89], [5.88, 17.89, 43.19], [3.08, 18.83, 43.37], [2.09, 16.83, 41.47], [1.05, 14.82, 41.06], [4.49, 19.22, 40.7], [0.72, 18.17, 38.87], [3.44, 17.2, 38.85], [4.51, 19.22, 37.04], [1.07, 14.83, 36.65], [2.07, 16.82, 36.24], [5.83, 17.85, 34.46], [3.14, 18.81, 34.38], [2.04, 16.79, 32.58], [1.09, 14.83, 32.22], [4.6, 19.18, 31.74], [5.0, 21.08, 43.19], [2.2, 22.03, 43.37], [1.2, 20.03, 41.47], [0.17, 18.02, 41.06], [3.61, 0.04, 40.7], [6.04, 21.37, 38.87], [2.56, 20.4, 38.85], [3.62, 0.04, 37.04], [0.19, 18.02, 36.65], [1.19, 20.02, 36.23], [4.94, 21.02, 34.44], [2.26, 22.03, 34.37], [1.13, 19.98, 32.66], [0.18, 17.97, 32.24], [3.7, -0.01, 31.75], [4.11, 1.9, 43.19], [1.31, 2.84, 43.37], [0.32, 0.84, 41.47], [5.49, 21.22, 41.06], [2.72, 3.23, 40.7], [5.15, 2.19, 38.87], [1.67, 1.22, 38.85], [2.73, 3.24, 37.04], [5.51, 21.22, 36.65], [0.29, 0.84, 36.22], [4.02, 1.89, 34.43], [1.29, 2.88, 34.34], [0.23, 0.79, 32.61], [5.53, 21.2, 32.25], [2.68, 3.25, 31.8], [3.22, 5.1, 43.19], [0.42, 6.04, 43.37], [5.64, 4.04, 41.47], [4.6, 2.04, 41.06], [1.83, 6.43, 40.7], [4.26, 5.38, 38.87], [0.78, 4.42, 38.85], [1.84, 6.44, 37.04], [4.62, 2.04, 36.65], [5.6, 4.03, 36.24], [3.16, 5.08, 34.45], [0.46, 5.99, 34.32], [5.47, 4.0, 32.42], [4.57, 1.96, 32.22], [1.93, 6.56, 31.74], [2.34, 8.29, 43.19], [5.74, 9.24, 43.37], [4.75, 7.24, 41.47], [3.71, 5.23, 41.06], [0.95, 9.63, 40.7], [3.38, 8.58, 38.87], [6.1, 7.61, 38.85], [0.96, 9.63, 37.04], [3.74, 5.23, 36.65], [4.74, 7.24, 36.22], [2.23, 8.26, 34.47], [5.79, 9.3, 34.39], [4.65, 7.25, 32.73], [3.64, 5.28, 32.29], [0.96, 9.69, 31.74]], "largest_force_eV_per_A": 0.022}, "notes_on_the_results": {"known_limit": "The crystals have begun to react or mix, which the values include, where atoms have lost at least half of their shortest bonds to their own crystal and are bonded to the other: 1 Te of CuInTe₂ (from In to Zr). Against measurements of liquid metals on crystals with a gap, this method's works of separation did worse than predicting no change. They are those of ideal, clean faces, and can be many times the measured ones, above all on diamond, SiC and nitrides. Our DFT code often warns that a k-mesh, which is shifted off Γ, lacks the crystal's symmetry. For 107 bulk crystals with that warning, the HSE06 gaps were within 0.1 eV of VASP's. Its effect on the slabs is untested.", "warnings": ["The Fermi level has reached r²SCAN's own conduction band, whose carriers hold it back, so the barriers are less sure. The edges are read just behind the relaxed atoms.", "The joined cell has rearranged, moving an atom of In in CuInTe₂ by 1.9 Å, and another search could end elsewhere."]}, "run_times": ["structure search with the learned potential PET-MAD and D3 (217 atoms): 887 s on 16 vCPUs (AMD EPYC).", "r²SCAN+rVV10 potentials and edges of a bulk crystal in our DFT code (8 atoms): 7 s on 16 vCPUs (AMD EPYC).", "HSE06 band edges of a bulk crystal in our DFT code (8 atoms): 14 s on 16 vCPUs (AMD EPYC).", "r²SCAN+rVV10 relaxation of a slab in our DFT code, 3 runs (217 atoms): 816 to 1,106 s each on 60 vCPUs (AMD EPYC).", "r²SCAN+rVV10 single point of a slab in our DFT code, 3 runs (217 atoms): 393 to 704 s each on 60 vCPUs (AMD EPYC).", "r²SCAN+rVV10 relaxation of a slab in our DFT code, 4 runs (105 to 112 atoms): 274 to 880 s each on 16 vCPUs (AMD EPYC, Intel Xeon).", "r²SCAN+rVV10 single point of a slab in our DFT code, 4 runs (105 to 112 atoms): 108 to 360 s each on 16 vCPUs (AMD EPYC, Intel Xeon)."]}